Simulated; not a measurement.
{"step": "CNH2* → CNH* + H*", "face": "β-Mo₂N(001)", "method": "r²SCAN+rVV10 single points in two plane-wave PAW programs, our DFT code and VASP 6.6.1 (at 600 eV, mostly on its GW or hard potentials, with real-space projectors and from a rough start in RPBE), on a saddle and the minima on its two sides, as rev-vdW-DF2 made them from a learned potential's path. They share the slab of 108 atoms, the k-mesh and the smearing. Both values are without spin, so that they can be compared. rev-vdW-DF2 found no moment at the saddle, though r²SCAN may have a lower, magnetic state. The minima needn't be the lowest states of the reactants and products, and a star marks what is adsorbed. This tests the programs, and says nothing of the functional's own error.", "bonded": {"before": "C to 4 Mo; N to 1 Mo", "top": "C to 4 Mo; N to 1 Mo; H to 1 Mo", "after": "C to 4 Mo; N to 1 Mo; H to 4 Mo"}, "top_above_the_minimum_before_it_eV": {"our DFT code": 1.36, "VASP": 1.358, "difference": "0.002 eV, 0.1% of their mean size"}, "top_above_the_minimum_after_it_eV": {"our DFT code": 1.165, "VASP": 1.162, "difference": "0.003 eV, 0.3% of their mean size"}, "run_times": ["r²SCAN+rVV10 single point on a slab in our DFT code, with a search for lower electronic states, 3 runs (112 atoms): 200 to 343 s each on 16 vCPUs (AMD EPYC)."]}